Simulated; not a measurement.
{"formula": "CaGa2As2", "space_group": "P6_3/mmc", "property": "Seebeck coefficient against doping and temperature", "of": {"carriers": "electrons"}, "method": {"name": "Boltzmann equation at a constant relaxation time, on HSE06's bands with spin–orbit coupling, as our own script fitted them to its levels and r²SCAN's", "program": "The DFT code and BoltzTraP2 26.3.1", "known_error": "In our tests on 16 doped crystals with gaps under 1 eV in r²SCAN, it missed 66 measured coefficients by 20 μV/K in the median, and nine in ten by under 70. Our checks add no k-points between the lines that a note describes, so a value can occasionally be off by several times what they show, above all where many bands cross near an edge, as in a supercell."}, "notes": ["The undoped values hang on the gap, and the coefficient above all on the assumption that electrons and holes have the same relaxation time. At 300 K they hold only for a perfect crystal, since a real one's defects can outnumber so few carriers.", "Each mass is that of one parabolic band with as many electrons and the same conductivity or Seebeck coefficient. Those are of the electrons alone, and count the undoped crystal's own among them.", "The values without an axis are for grains of all orientations side by side.", "While one sign of carrier conducts, the coefficient depends on how the relaxation time changes with energy, and not on its length. The second set of values has scattering in proportion to the density of states, which in doped crystals missed measurements by more, nearly always falling short, and sometimes had the wrong sign.", "Doping only moves the Fermi level in the static crystal's bands, which is crude at 10²¹ per cm³. Phonon drag and polarons are left out, and whether the crystal can be so doped or so heated isn't calculated."], "caution": "Some of these results are doubtful; see the notes after them.", "structure": {"cell": {"a": 3.975, "c": 16.729}, "sites": [["Ca", "2a", 0, 0, 0], ["Ga", "4f", "1/3", "2/3", 0.1769], ["As", "4f", "1/3", "2/3", 0.6153]], "relaxed_in": "r²SCAN", "starting_structure": "a guess, made by putting other elements into another crystal's structure, and relaxing or resizing it with learned potentials"}, "values": {"net_doping_per_cm3": [1e+18, 1e+19, 1e+20, 1e+21], "seebeck_coefficient_microvolt_per_K": {"300 K": [-398, -208, -74, -50], "600 K": [-470, -320, -167, -89], "900 K": [-104, -383, -244, -121]}, "seebeck_coefficient_with_scattering_by_density_of_states_microvolt_per_K": {"300 K": [-347, -159, -24, -38], "600 K": [-289, -236, -68, -43], "900 K": [203, -180, -119, -50]}, "seebeck_coefficient_by_axis_microvolt_per_K": {"a": {"300 K": [-399, -209, -78, -55], "600 K": [-505, -331, -183, -96], "900 K": [-312, -421, -263, -128]}, "c": {"300 K": [-396, -206, -67, -24], "600 K": [-410, -300, -134, -56], "900 K": [112, -300, -193, null]}}, "conductivity_over_relaxation_time_1e18_per_ohm_m_s": {"300 K": [0.12, 1.2, 9.7, 75], "600 K": [0.11, 1.0, 9.1, 74], "900 K": [0.34, 0.95, 8.4, 72]}, "conductivity_over_relaxation_time_by_axis_1e18_per_ohm_m_s": {"a": {"300 K": [0.12, 1.1, 9.4, 94], "600 K": [0.11, 1.0, 9.2, 92], "900 K": [0.26, 0.98, 9.2, 90]}, "c": {"300 K": [0.13, 1.3, 10, 37], "600 K": [0.12, 1.1, 8.7, 37], "900 K": [0.5, 0.88, 6.9, 36]}}, "undoped_seebeck_coefficient_microvolt_per_K": {"300 K": null, "600 K": 77, "900 K": 28}, "undoped_seebeck_coefficient_with_scattering_by_density_of_states_microvolt_per_K": {"300 K": null, "600 K": 336, "900 K": 241}, "undoped_seebeck_coefficient_by_axis_microvolt_per_K": {"a": {"300 K": -270, "600 K": -194, "900 K": -194}, "c": {"300 K": null, "600 K": 265, "900 K": 204}}, "undoped_conductivity_over_relaxation_time_1e18_per_ohm_m_s": {"300 K": 0.00017, "600 K": 0.042, "900 K": 0.35}, "undoped_conductivity_over_relaxation_time_by_axis_1e18_per_ohm_m_s": {"a": {"300 K": 9.7e-05, "600 K": 0.026, "900 K": 0.23}, "c": {"300 K": null, "600 K": 0.074, "900 K": 0.58}}, "undoped_carriers_of_each_sign_per_cm3": {"300 K": 510000000000000.0, "600 K": 1.5e+17, "900 K": 1.5e+18}, "fermi_level_above_the_conduction_band_bottom_eV": {"300 K": [-0.05, 0.01, 0.14, 0.37], "600 K": [-0.17, -0.05, 0.11, 0.36], "900 K": [-0.27, -0.14, 0.06, 0.34]}, "conductivity_mass_in_electron_masses": {"300 K": [0.23, 0.24, 0.29, 0.37], "600 K": [0.27, 0.28, 0.31, 0.38], "900 K": [0.31, 0.31, 0.34, 0.39]}, "seebeck_mass_in_electron_masses": {"300 K": [0.48, 0.48, 0.55, 1.7], "600 K": [0.59, 0.6, 0.77, 1.6], "900 K": [0.84, 0.85, 1.0, 1.5]}, "highest_power_factor_over_relaxation_time_1e10_W_per_m_K2_s": {"300 K": 22, "600 K": 60, "900 K": 110}, "doping_at_that_power_factor_per_cm3": {"300 K": 7e+20, "600 K": 8e+20, "900 K": 1e+21}, "seebeck_coefficient_at_that_power_factor_microvolt_per_K": {"300 K": -66, "600 K": -101, "900 K": -121}, "with_a_coefficient_of_at_least_100_microvolt_per_K": {"highest_power_factor_over_relaxation_time_1e10_W_per_m_K2_s": {"300 K": 5.8}, "doping_at_that_power_factor_per_cm3": {"300 K": 3e+19}, "seebeck_coefficient_at_that_power_factor_microvolt_per_K": {"300 K": -134}}, "gap_of_these_bands_eV": 0.47}, "ground_state": {"method": "r²SCAN", "program": "dft", "energy_above_hull_meV_per_atom": 0, "magnetic_order": "none"}, "notes_on_the_results": {"notes": ["The bands are r²SCAN's, corrected by a fit to HSE06's own levels at 35 k-points. Near the edges the fit misses a point that is left out of it by about 4 meV, on average.", "The bands have a gap of 0.47 eV, against a gap of 0.25 eV in r²SCAN with spin–orbit coupling. HSE06 was made self-consistent on a thin k-mesh, which can widen a narrow gap by about 0.05 eV.", "The sums count the calculated bands' states within 1.2 eV of the band edges, with BoltzTraP2's limit on the Fermi function's argument (fd._FD_XMAX) set to 60. For the second set, our script finds the mean squared velocity at each energy in bins of 0.005 meV, on up to eight randomly shifted k-meshes.", "BoltzTraP2 interpolated the bands from 279 k-points that symmetry leaves distinct, and misses further points near the edges by about 1 meV. The crystal's lattice planes lie up to 16.7 Å apart, so each k-point near a band edge was put on a line of 12 across the zone, at right angles to those planes. As a check, the sums were repeated with lines of half as many, and with a Fourier series that is smoother from one line to the next, each time with other random shifts. That changes the given tables of Seebeck coefficients and conductivities by 5% or less, with a coefficient's size taken as at least 86 μV/K and at most 500. Any that it changes by over 5%, or doesn't give, is null, as is an axis's coefficient wherever its conductivity is. So is any mass or power factor that rests on one, or itself changes by over 10%, or whose best doping isn't settled.", "The undoped crystal's own electrons and holes change the coefficient by 10 μV/K or more up to 10¹⁸ per cm³ at 600 K and up to 10¹⁹ at 900 K, and the second set's often at heavier doping and lower temperature too. Those values hang on the gap, and on giving electrons and holes the same relaxation time.", "The highest power factor is sought among the dopings of 10¹⁷ to 10²¹ per cm³ that give the coefficient the carriers' own sign, and leave the Fermi level within 0.5 eV of the gap. At 900 K it is still rising at one of those limits. At 300 K its coefficient is under 100 μV/K in size, so the carriers' own conduction of heat would leave a poor thermoelectric.", "The remaining notes are on the crystal's structure and ground state.", "In r²SCAN, a gap as narrow as this crystal's is often half the real one, or less."]}, "run_times": {"this_property": ["r²SCAN+SOC single point with band energies, 7 runs (10 atoms, 128 k-points): from 8 s (bands at 5 k-points) to 16 s (bands at 70 k-points) on 16 vCPUs (AMD EPYC), summing to 79 s.", "Gaussian-process model of a hybrid's correction to the bands, 3 runs: 1 s each on 4 vCPUs (Intel Xeon), summing to 3 s.", "HSE06+SOC single point with band energies, 3 runs (10 atoms, 25 k-points, light settings): from 99 s (bands at 12 k-points) to 4.9 min (bands at 9 k-points) on 16 vCPUs, summing to 11 min.", "r²SCAN+SOC single point with band energies, 2 runs (10 atoms, 128 k-points): 30 s (bands at 89 k-points) and 31 s (bands at 90 k-points) on 16 vCPUs (Intel Xeon).", "BoltzTraP2, band interpolation and Boltzmann transport, 3 runs (10 atoms, 8 bands): from 32 s to 47 s (both of those: 279 irreducible k-points) on 4 vCPUs (AMD EPYC), summing to 2.0 min.", "Together these used 3.6 vCPU-hours."]}}